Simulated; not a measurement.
{"series": "Adsorption of EtSH on TiN(111), beyond DFT", "what_changes": "how the surface is ended", "about": "These values are gathered from the members' own records, and the series may have further members that aren't given here. A pair of members is compared in the methods that have both. The methods disagree on it if two put it in opposite orders, each by more than any stated margin, and it's otherwise too close to tell if one is within that margin. Signs are counted likewise. A percentage is null where the mean size is within the margin. Agreement between methods doesn't show that they're right.", "quantities": [{"quantity": "adsorption energy, in eV", "methods_and_checks": ["Plane-wave PAW DFT, with one adsorbate in a periodic slab's cell. A learned potential proposed the poses, r²SCAN+rVV10 relaxed the best, and the other functionals took its lowest structure, which they relaxed again on metals and left as it was elsewhere, so another form may be lower in them. Each value is for the lowest structure found in which the adsorbate stays whole, counted from the clean slab and the free adsorbate, and is negative for binding. A member that reacted in every start, or in effect in its lowest structure, is missing. Reactions weren't searched for and no barrier was calculated, so a member with no remark on a lower product may be only metastable too. Members can also differ in their cell, as each one's coverage shows, and unlike surfaces in their slab's thickness and in how fully they're ended. The methods beyond DFT are single points on r²SCAN+rVV10's structures. The RPA takes the whole slab and PBEsol's orbitals, and rSE adds renormalised single excitations. A CCSD(T)-corrected value is RPA+rSE's on the slab, or failing that r²SCAN+rVV10's, plus CCSD(T)'s difference from it on a capped cluster."], "members": [{"member": "TiN(111), with a full layer of NH in the places of the next N", "note": "1.1 per nm²; no bond to the surface; in r²SCAN+rVV10 its class is unchecked against measurements; in RPA its class is unchecked against measurements", "RPA": -0.32, "r²SCAN+rVV10": -0.43, "rev-vdW-DF2": -0.37, "vdW-DF2": -0.36}, {"member": "TiN(111), with a full layer of O in the places of the next N", "note": "1.1 per nm²; S bonded to the surface's Ti at 2.69 Å; in r²SCAN+rVV10 its class is unchecked against measurements; its own record has a doubt; in RPA its class is unchecked against measurements", "RPA": -0.32, "r²SCAN+rVV10": -0.46, "rev-vdW-DF2": -0.39, "vdW-DF2": -0.92}, {"member": "TiN(111), with a full layer of O in the places of the next N, and H on one O in three", "note": "1.1 per nm²; hydrogen-bonded; in r²SCAN+rVV10 its class is unchecked against measurements; in RPA its class is unchecked against measurements", "RPA": -0.56, "r²SCAN+rVV10": -0.69, "rev-vdW-DF2": -0.64, "vdW-DF2": -0.59}], "agreement": {"margin": 0.05, "all methods": {"on_each_member's_sign": {"agree": 3, "disagree": 0}, "on_each_pair's_order": {"agree": 1, "disagree": 1, "too_close_to_tell": 1}}, "r²SCAN+rVV10 against RPA": {"on_each_member's_sign": {"agree": 3, "disagree": 0}, "on_each_pair's_order": {"agree": 2, "disagree": 0, "too_close_to_tell": 1}, "mean_difference": -0.127, "mean_absolute_difference_as_percent_of_the_mean_size": 31.7, "mean_absolute_difference_in_changes_between_members_as_percent_of_their_mean_size": 12.5}, "rev-vdW-DF2 against RPA": {"on_each_member's_sign": {"agree": 3, "disagree": 0}, "on_each_pair's_order": {"agree": 2, "disagree": 0, "too_close_to_tell": 1}, "mean_difference": -0.0667, "mean_absolute_difference_as_percent_of_the_mean_size": 16.7, "mean_absolute_difference_in_changes_between_members_as_percent_of_their_mean_size": 12.5}, "vdW-DF2 against RPA": {"on_each_member's_sign": {"agree": 3, "disagree": 0}, "on_each_pair's_order": {"agree": 1, "disagree": 1, "too_close_to_tell": 1}, "mean_difference": -0.223, "mean_absolute_difference_as_percent_of_the_mean_size": 55.8, "mean_absolute_difference_in_changes_between_members_as_percent_of_their_mean_size": 237.5}}}]}